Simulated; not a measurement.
{"subject": "a clean grain boundary", "material": "Al3Sc (L12)", "boundary": "Σ29 (423)[11-2] symmetric tilt boundary", "method": "Plane-wave PAW DFT in our DFT code, at 0 K, without vibrations or spin–orbit coupling. The cell is a periodic bicrystal of 128 atoms, with two equivalent boundaries about 12 Å apart. r²SCAN relaxed its atoms (to 0.01 eV/Å, from a shaken start in place of the program's test for saddles) and its third vector, with the other two held at r²SCAN's bulk lattice. The boundary's energy is the bicrystal's excess over the perfect crystal, on the same k-points in the plane. The work of separation is the energy to part one boundary into two faces in the same repeat, so it has no plastic work and no larger reconstruction. The faces are as the cut leaves them, and may keep part of the boundary. r²SCAN relaxed the faces on a coarser mesh, and their energy is on the bicrystal's. The values in PBEsol and RPBE are single points on r²SCAN's structures, scaled evenly to each method's own bulk volume. The bicrystal's mesh has 38 k-points, a Gaussian smearing of 0.15 eV is extrapolated to none, and the smooth cutoff's middle is 450 eV in r²SCAN, 450 eV in PBEsol and 450 eV in RPBE. The search for lower electronic states was on for these energies.", "search": "Potentials only proposed the structures. 642 trials, many with annealing, varied the grains' slide and the boundary's number of atoms, in one coincidence cell alone, at the crystal's own composition. Most ran on the learned potential NEP89, and the learned potential PET-MAD ranked the best. The first two searches, which were independent, ended on the same energy. r²SCAN relaxed 4 candidates, and this is the lowest that ended soundly, or the simplest within 0.003 J/m² plus 0.7% of it. The cut is the weakest that the potential found among 118 flat and wavy ones, with the two weakest compared in r²SCAN.", "lab_check": "Our energies of conducting compounds' boundaries have no lab check, as we found no usable measurement.", "our_tests": "These are of samples from all our crystals. Of 62 boundaries searched again, about three times as long and from other seeds, 4 fell by 3 to 5% in energy and no other by over 1%. In 30, grains 1.7 times as thick changed the energy by 1.3% on average (at most 6.5%), and the excess volume by 0.03 Å (10% of its mean). Relaxing 13 again, with no symmetry and the program's own tolerances and test for saddles, left 12 within 0.5%, while one grain of the other transformed. On six, VASP's r²SCAN was within 3% of our DFT code's in the work of separation, and in the energy within 4%, or 0.003 J/m² for a twin of 0.02.", "doubts": ["Its work of separation is an upper bound, as a larger repeat or a further search may find a weaker cut."], "geometry": {"relation": "The upper grain is the lower one turned by 180° about the boundary's normal.", "disorientation_deg": 46.4, "lower_grain's_directions": {"x": "[11-2]", "y": "[-7 11 2]"}, "r²SCAN_lattice_constants_A": [4.087, 4.087, 4.087], "in_series": ["symmetric tilt about [11-2], at 149.6° (the tilt angle, which is 0° on (1-10))"]}, "boundary_energy_J_m2": {"r²SCAN": 1.046, "PBEsol": 1.025, "RPBE": 0.88}, "work_of_separation_J_m2": {"r²SCAN": 2.06, "PBEsol": 2.21, "RPBE": 1.72}, "agreement": "The methods agree on the sign of the boundary's energy, and span 16% of r²SCAN's value. The methods agree on the sign of the work of separation, and span 24% of r²SCAN's value.", "r²SCAN_form": {"about": "A bond joins unlike atoms within 3.61 Å, so any between like atoms go uncounted. An atom is disturbed if its nearest shells, of twelve or more atoms, lie, as a root mean square, over a tenth of the shortest bond from their places in either grain. A hole's radius is the distance from its middle to the nearest nucleus. Counts are for one boundary.", "excess_volume_A3_per_A2": 0.35, "repeat_in_coincidence_cells": 1, "repeat's_area_A2": 89.9, "the_boundary's_plane_is": "no mirror or glide plane", "disturbed_atoms_per_nm2": 31.1, "net_bonds_missing_per_nm2": 8.9, "bonds_cut_in_separation_per_nm2": 15.6, "shortest_distances_A": {"bicrystal": {"Al–Al": 2.59, "Al–Sc": 2.7, "Sc–Sc": 3.61}, "bulk": {"Al–Al": 2.89, "Al–Sc": 2.89, "Sc–Sc": 4.09}}, "roomiest_hole's_radius_A": {"bicrystal": 2.39, "bulk": 2.04}}, "r²SCAN_sites": {"about": "The 12 most disturbed of the boundary's unlike sites, and then the bulk's.", "columns": ["element", "height_over_the_boundary_A", "in_each_repeat", "bonds", "shortest_bond_A", "mean_bond_A", "voronoi_volume_A3"], "rows": [["Al", 0.48, 1, 3, 2.75, 2.81, 16.7], ["Al", 0.53, 1, 3, 2.77, 2.82, 16.4], ["Sc", -0.58, 1, 9, 2.7, 2.79, 17.7], ["Al", -0.68, 1, 3, 2.77, 2.77, 17.1], ["Sc", 0.49, 1, 11, 2.86, 2.96, 19.8], ["Al", 1.41, 1, 4, 2.77, 2.85, 17.7], ["Al", 1.67, 1, 4, 2.86, 3.02, 17.9], ["Al", -1.92, 1, 4, 2.89, 2.94, 18.1], ["Sc", 1.48, 1, 11, 2.77, 2.88, 17.9], ["Al", -1.55, 1, 4, 2.86, 2.92, 18.1], ["Al", 0.61, 1, 3, 2.96, 3.0, 18.6], ["Sc", -1.9, 1, 12, 2.77, 2.95, 18.3], ["Sc", "bulk", null, 12, 2.89, 2.89, 17.1], ["Al", "bulk", null, 4, 2.89, 2.89, 17.1]]}, "r²SCAN_other_forms": [{"repeat_in_coincidence_cells": 1, "boundary_energy_J_m2": 1.13, "excess_volume_A3_per_A2": 0.39}, {"repeat_in_coincidence_cells": 1, "boundary_energy_J_m2": 1.159, "excess_volume_A3_per_A2": 0.44}], "r²SCAN_structure": {"about": "The relaxed bicrystal, in Cartesian Å. One boundary lies at z = 12.49, and the other at about 0.", "cell": [[10.01, 0.0, 0.0], [1.668, 8.984, 0.0], [0.0, 0.0, 24.986]], "atoms": ["Al 4.94 1.22 0.48", "Sc 9.22 8.91 0.49", "Al 10.09 1.38 0.53", "Al 2.51 0.06 0.61", "Al 1.82 7.81 1.02", "Al 6.63 7.58 1.10", "Al 8.95 6.22 1.41", "Sc 4.09 6.16 1.48", "Al 6.61 4.71 1.67", "Al 1.76 4.58 1.72", "Al 4.14 3.32 2.08", "Sc 9.14 3.47 2.09", "Al 6.64 2.00 2.48", "Al 1.68 2.00 2.58", "Al 9.13 0.64 2.91", "Sc 4.13 0.56 3.04", "Al 8.33 8.20 3.29", "Al 3.30 8.22 3.32", "Sc 10.84 6.78 3.57", "Al 5.80 6.77 3.70", "Al 8.31 5.40 4.02", "Al 3.30 5.37 4.07", "Sc 5.81 3.99 4.42", "Al 0.80 4.00 4.43", "Al 8.33 2.64 4.81", "Al 3.31 2.61 4.84", "Al 5.83 1.22 5.21", "Sc 0.80 1.22 5.24", "Al 9.99 8.79 5.58", "Al 4.97 8.79 5.62", "Al 2.45 7.40 5.96", "Sc 7.48 7.42 5.98", "Al 9.98 6.01 6.32", "Al 4.97 6.01 6.35", "Al 7.48 4.63 6.71", "Sc 2.47 4.62 6.73", "Al 4.98 3.22 7.10", "Al 9.98 3.24 7.11", "Sc 7.49 1.84 7.48", "Al 2.48 1.83 7.50", "Al 9.98 0.44 7.89", "Al 4.98 0.44 7.89", "Sc 4.13 8.02 8.25", "Al 9.15 8.04 8.26", "Al 6.63 6.65 8.65", "Al 1.64 6.64 8.65", "Al 4.13 5.23 9.00", "Sc 9.14 5.25 9.03", "Al 6.63 3.88 9.32", "Al 1.67 3.87 9.37", "Al 9.12 2.48 9.77", "Sc 4.11 2.44 9.77", "Al 1.63 1.08 10.15", "Al 6.61 1.03 10.21", "Al 5.84 8.64 10.57", "Sc 10.84 8.71 10.59", "Al 8.32 7.27 10.91", "Al 3.26 7.13 10.94", "Sc 5.78 5.82 11.29", "Al 10.82 5.82 11.32", "Al 8.33 4.48 11.74", "Al 3.34 4.44 11.77", "Al 5.88 3.10 11.81", "Sc 0.83 3.11 11.91", "Al 6.74 7.76 12.98", "Sc 2.46 0.07 12.99", "Al 1.59 7.61 13.02", "Al 9.17 8.92 13.10", "Al 9.86 1.17 13.51", "Al 5.05 1.41 13.59", "Al 2.72 2.77 13.90", "Sc 7.59 2.82 13.97", "Al 5.07 4.27 14.16", "Al 9.92 4.41 14.21", "Al 7.54 5.67 14.57", "Sc 2.54 5.52 14.58", "Al 5.04 6.98 14.97", "Al 10.00 6.99 15.07", "Al 2.55 8.35 15.40", "Sc 7.55 8.42 15.53", "Al 3.35 0.78 15.78", "Al 8.38 0.76 15.82", "Sc 0.84 2.20 16.07", "Al 5.88 2.21 16.20", "Al 3.36 3.58 16.52", "Al 8.38 3.61 16.56", "Sc 5.87 4.99 16.91", "Al 10.88 4.98 16.92", "Al 3.35 6.35 17.30", "Al 8.37 6.38 17.33", "Al 5.84 7.76 17.70", "Sc 10.88 7.77 17.73", "Al 1.69 0.19 18.07", "Al 6.71 0.19 18.12", "Al 9.23 1.58 18.45", "Sc 4.20 1.57 18.47", "Al 1.70 2.97 18.82", "Al 6.71 2.98 18.84", "Al 4.20 4.36 19.20", "Sc 9.21 4.36 19.22", "Al 6.70 5.76 19.60", "Al 1.70 5.75 19.61", "Sc 4.19 7.15 19.97", "Al 9.20 7.16 19.99", "Al 1.70 8.54 20.38", "Al 6.70 8.55 20.39", "Sc 7.55 0.96 20.74", "Al 2.53 0.94 20.76", "Al 5.05 2.33 21.14", "Al 10.04 2.35 21.14", "Al 7.54 3.75 21.49", "Sc 2.54 3.74 21.52", "Al 5.05 5.10 21.81", "Al 10.01 5.12 21.87", "Al 2.56 6.50 22.26", "Sc 7.57 6.55 22.27", "Al 10.05 7.91 22.64", "Al 5.06 7.96 22.70", "Al 5.84 0.34 23.06", "Sc 0.84 0.27 23.09", "Al 3.36 1.71 23.40", "Al 8.42 1.86 23.44", "Sc 5.90 3.16 23.78", "Al 0.86 3.16 23.81", "Al 3.34 4.50 24.23", "Al 8.34 4.54 24.27", "Al 5.80 5.88 24.31", "Sc 10.85 5.87 24.41"]}, "run_times": ["search for the boundary's low forms, on the learned potential NEP89 (in LAMMPS) and the learned potential PET-MAD, 2 runs: 481 to 749 s each on 16 vCPUs (AMD EPYC).", "r²SCAN relaxation of the bulk, in our DFT code (4 atoms): 14 s on 16 vCPUs (AMD EPYC).", "r²SCAN relaxation of one form of the boundary, with single points of it and of the perfect crystal, in our DFT code, 4 runs (120 to 128 atoms): 256 to 624 s each on 16 vCPUs (AMD EPYC, Intel Xeon).", "r²SCAN single points of the bicrystal and the perfect crystal, in our DFT code, 3 runs (120 to 128 atoms): 234 to 471 s each on 32 vCPUs (AMD EPYC, Intel Xeon).", "search for the weakest cut, on the learned potential PET-MAD (128 atoms): 172 s on 16 vCPUs (AMD EPYC).", "r²SCAN relaxation and single point of the cleaved cell, in our DFT code, 2 runs (128 atoms): 618 to 814 s each on 32 vCPUs (AMD EPYC).", "PBEsol relaxation of the bulk, in our DFT code (4 atoms): 10 s on 16 vCPUs (AMD EPYC).", "PBEsol single points of the bicrystal and the perfect crystal, in our DFT code (128 atoms): 357 s on 16 vCPUs (AMD EPYC).", "PBEsol single point of the cleaved cell, in our DFT code (128 atoms): 210 s on 32 vCPUs (AMD EPYC).", "RPBE relaxation of the bulk, in our DFT code (4 atoms): 14 s on 16 vCPUs (AMD EPYC).", "RPBE single points of the bicrystal and the perfect crystal, in our DFT code (128 atoms): 395 s on 16 vCPUs (AMD EPYC).", "RPBE single point of the cleaved cell, in our DFT code (128 atoms): 292 s on 32 vCPUs (AMD EPYC)."]}